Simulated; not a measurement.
{"material": "P3₁21 Te(10-10) on R-3m TlSbTe₂(10-14)", "family": "junctions of semiconductors and insulators", "design": {"substrate": "TlSbTe2", "film": "Te", "fit": 1}, "method": "One abrupt interface between two stoichiometric slabs in vacuum, at 0 K, with the film strained to the substrate. Indices are on the axes of each space group's standard setting. Each crystal was relaxed beforehand in r²SCAN+rVV10 in VASP. The learned potential PET-MAD ranked its faces and endings, and with D3 chose the arrangement, and but for magnetic metals and some other magnets set the film's thinning and inner displacements and each slab's far face, which DFT holds as they are. r²SCAN+rVV10 in our DFT code (PAW, 480 eV, dipole correction) relaxed up to 6 Å on each side of the interface, and the same atoms of each slab alone, for up to three pairs of endings. The values are those of the pair with the highest work of separation less the cost of its two cuts, which is the potential's less what the bare slabs gain in DFT. Band edges are those of the unstrained bulk crystals in HSE06, plus any spin–orbit shift, lined up by the atoms' potentials in each slab's middle, and followed to the interface along any field there. The spin–orbit shifts of TlSbTe₂ and Te are HSE06's own, on that build. They're how far the whole zone's edges move, against the mean potential, when the coupling is turned on.", "check_against_measurements": {"summary": "The valence offsets were compared with published measurements on 103 pairs, whatever face was measured, and the conduction offsets on 40, many of them derived from measured gaps. They were 0.91 and 0.93 eV off (root mean square). Half of the valence offsets were within 0.38 eV, but 19 missed by over 1 eV, and the worst by 3.9 eV. Sorted afterwards, those with a face that is said to be made neutral by a partly filled plane, or with a warning of a field, did no better than predicting no change, and those with a gap of over 6 eV were about 1.2 eV off. The work and the dipole are unchecked. About a fifth of the library was added after this comparison: most of its magnets, ordered alloys and semimetals, every crystal of over 24 atoms, and those with Pr, Nd or a noble gas.", "properties": {"valence offset": {"bar": "missed, with a mean error in a change of 0.92 eV, against a bar of 0.35 and 1.76 for predicting no change", "least_change_taken_as_resolved": "0.95 eV"}, "conduction offset": {"bar": "missed, with a mean error in a change of 0.70 eV, against a bar of 0.35 and 1.42 for predicting no change", "least_change_taken_as_resolved": "0.95 eV"}}}, "known_limit": "Our DFT code often warns that a k-mesh, which is shifted off Γ, lacks the crystal's symmetry. For 107 bulk crystals with that warning, the HSE06 gaps were within 0.1 eV of VASP's. Its effect on the slabs is untested.", "warnings": ["Nothing tests how far the two crystals would react in time, or whether this interface could be grown. Other faces, endings or oxygen contents can give very different values."], "caution": "Some of these results are doubtful; see the notes after them.", "substrate": {"formula": "TlSbTe2", "space_group": "R-3m", "lattice_lengths_A": [4.449, 4.449, 23.265], "face": "(10-14)", "cells_in_the_ending": 1, "outer_planes_before_relaxing": "TlSbTe₂, TlSbTe₂ at 3.3 Å", "on_the_relaxed_bare_face": "each element's outermost atom lies at a depth of 0.0 Å for Te, 0.0 Å for Tl and 0.3 Å for Sb", "hse06_gap_eV": null, "r2scan_rvv10_gap_without_spin_orbit_coupling_eV": 0.17, "spin_orbit_coupling_included": true, "bare_ionisation_energy_eV": null, "bare_electron_affinity_eV": null}, "film": {"formula": "Te", "space_group": "P3_121", "lattice_lengths_A": [4.467, 4.467, 5.95], "face": "(10-10)", "cells_in_the_ending": 1, "outer_planes_before_relaxing": "Te, Te at 1.0 Å, Te at 2.1 Å", "note": "The lattice lengths are the unstrained crystal's, and the bare levels the strained film's.", "hse06_gap_eV": 0.36, "r2scan_rvv10_gap_without_spin_orbit_coupling_eV": 0.34, "spin_orbit_coupling_included": true, "bare_ionisation_energy_eV": 4.72, "bare_electron_affinity_eV": 4.36}, "fit": "3 cells of Te(10-10) on 2 of TlSbTe₂(10-14), with [1-210] along [1-210], in 82.8 Å² and 110 atoms; the film is strained by +4.2% and −0.4% in the plane and −3.2% along its normal", "values": {"valence_offset_eV": null, "conduction_offset_eV": null, "work_of_separation_J_per_m2": 0.37, "shortest_distance_across_A": 3.36, "interface_dipole_eV": 0.14, "alignment": null}, "standard_errors": {"valence_offset_eV": null, "conduction_offset_eV": null, "interface_dipole_eV": 0.2}, "definitions": {"valence_offset_eV": "The film's valence edge less the substrate's.", "conduction_offset_eV": "The film's conduction edge less the substrate's.", "work_of_separation_J_per_m2": "The energy to part the interface into two relaxed slabs, with the film still strained.", "shortest_distance_across_A": "The shortest distance between an atom of the substrate and one of the film.", "interface_dipole_eV": "How far joining raises the film's levels against the substrate's, from where a common vacuum level puts them.", "standard_errors": "Rough allowances for tied endings, a field in a slab, charge in r²SCAN's bands or a semimetal's gap on the k-mesh. They aren't statistical, and leave out the method's own error."}, "search": ["the learned potential PET-MAD, with D3's dispersion, relaxed 32 placings, and has a work of separation of 0.38 J/m² for this one", "TlSbTe₂ ends, before relaxing and in one cell of its face, in TlSbTe₂, TlSbTe₂ at 3.3 Å", "Te ends, before relaxing and in one cell of its face, in Te, Te at 1.0 Å, Te at 2.1 Å", "Te is chiral, and the search may have laid it in either hand"], "other_endings": [], "bonding": "shortest distance across 3.36 Å (Te–Tl, the film's atom first); contacts within 1.17 times their covalent radii and 0.7 Å of both atoms' shortest: none", "structure": {"cell_A": [[4.449, 0.0, 0.0], [0.0, 18.604, 0.0], [0.0, 0.0, 57.6]], "symbols": "Te Tl Sb Te Te Tl Sb Te Te Tl Sb Te Te Tl Sb Te Te Tl Sb Te Te Tl Sb Te Te Tl Sb Te Te Tl Sb Te Te Tl Sb Te Te Tl Sb Te Te Tl Sb Te Te Tl Sb Te Te Tl Sb Te Te Tl Sb Te Te Te Te Te Te Te Te Te Te Te Te Te Te Te Te Te Te Te Te Te Te Te Te Te Te Te Te Te Te Te Te Te Te Te Te Te Te Te Te Te Te Te Te Te Te Te Te Te Te Te Te Te Te Te", "substrate_atoms": 56, "positions_from_the_learned_potential_A": [[2.22, 8.53, 7.28], [4.44, 5.96, 7.31], [4.45, 1.21, 7.56], [2.21, 3.54, 7.53], [4.44, 1.36, 10.42], [2.22, 8.14, 10.57], [2.22, 3.58, 10.45], [4.44, 5.65, 10.64], [2.22, 3.3, 13.67], [0.0, 0.79, 13.8], [0.0, 5.44, 13.8], [2.22, 7.58, 13.92], [0.0, 5.43, 16.89], [2.22, 2.92, 17.01], [2.22, 7.57, 17.01], [0.0, 0.41, 17.13], [2.22, 7.56, 20.1], [0.0, 5.05, 20.22], [0.0, 0.4, 20.22], [2.22, 2.54, 20.34], [0.02, 0.16, 23.34], [2.23, 6.96, 23.52], [2.26, 2.21, 23.51], [0.02, 4.44, 23.63], [2.27, 2.17, 26.4], [4.42, 18.4, 27.2], [4.39, 4.45, 26.52], [2.26, 6.46, 26.78], [2.22, 17.83, 7.28], [4.44, 15.27, 7.31], [4.45, 10.51, 7.56], [2.21, 12.84, 7.53], [4.44, 10.66, 10.42], [2.22, 17.44, 10.57], [2.22, 12.88, 10.45], [4.44, 14.96, 10.64], [2.22, 12.61, 13.67], [0.0, 10.09, 13.8], [0.0, 14.75, 13.8], [2.22, 16.88, 13.92], [0.0, 14.73, 16.89], [2.22, 12.22, 17.01], [2.22, 16.87, 17.01], [0.0, 9.71, 17.13], [2.22, 16.86, 20.1], [0.0, 14.35, 20.22], [0.0, 9.7, 20.22], [2.22, 11.84, 20.34], [4.44, 9.49, 23.32], [2.22, 16.26, 23.43], [2.19, 11.59, 23.57], [4.43, 13.76, 23.56], [2.18, 11.61, 26.56], [4.33, 9.13, 26.64], [4.43, 13.86, 26.49], [2.19, 15.91, 26.62], [3.24, 18.5, 50.32], [1.59, 16.44, 49.45], [3.3, 14.38, 48.37], [1.08, 18.48, 46.54], [3.8, 16.42, 45.58], [1.08, 14.35, 44.57], [3.31, 18.48, 42.81], [1.58, 16.42, 41.83], [3.3, 14.35, 40.83], [1.09, 18.48, 39.07], [3.8, 16.42, 38.09], [1.08, 14.35, 37.08], [3.31, 18.48, 35.32], [1.58, 16.42, 34.34], [3.29, 14.35, 33.34], [1.18, 18.42, 31.61], [3.96, 16.43, 30.46], [1.14, 14.27, 29.56], [3.24, 12.3, 50.32], [1.59, 10.24, 49.45], [3.3, 8.18, 48.37], [1.08, 12.28, 46.54], [3.8, 10.22, 45.58], [1.08, 8.15, 44.57], [3.31, 12.28, 42.81], [1.58, 10.22, 41.83], [3.3, 8.15, 40.83], [1.09, 12.28, 39.07], [3.8, 10.22, 38.09], [1.08, 8.15, 37.08], [3.31, 12.28, 35.32], [1.58, 10.22, 34.34], [3.29, 8.15, 33.35], [1.0, 12.23, 31.57], [3.73, 10.24, 30.51], [0.97, 8.18, 29.61], [3.24, 6.1, 50.32], [1.59, 4.03, 49.45], [3.3, 1.98, 48.37], [1.08, 6.08, 46.54], [3.8, 4.02, 45.58], [1.08, 1.95, 44.57], [3.31, 6.08, 42.81], [1.58, 4.02, 41.83], [3.3, 1.95, 40.83], [1.09, 6.08, 39.07], [3.8, 4.02, 38.09], [1.08, 1.95, 37.08], [3.31, 6.08, 35.32], [1.58, 4.02, 34.34], [3.3, 1.95, 33.36], [1.12, 6.05, 31.53], [3.85, 4.04, 30.45], [1.11, 1.92, 29.68]], "relaxed_positions_A": [[2.22, 8.53, 7.28], [4.44, 5.96, 7.31], [4.45, 1.21, 7.56], [2.21, 3.54, 7.53], [4.44, 1.36, 10.42], [2.22, 8.14, 10.57], [2.22, 3.58, 10.45], [4.44, 5.65, 10.64], [2.22, 3.3, 13.67], [0.0, 0.79, 13.8], [0.0, 5.44, 13.8], [2.22, 7.58, 13.92], [0.0, 5.43, 16.89], [2.22, 2.92, 17.01], [2.22, 7.57, 17.01], [0.0, 0.41, 17.13], [2.22, 7.56, 20.1], [0.0, 5.05, 20.22], [0.0, 0.4, 20.22], [2.22, 2.54, 20.34], [0.01, 0.21, 23.36], [2.21, 7.0, 23.5], [2.23, 2.27, 23.49], [0.0, 4.49, 23.61], [2.25, 2.28, 26.41], [4.38, 18.4, 27.09], [4.35, 4.51, 26.48], [2.24, 6.55, 26.72], [2.22, 17.83, 7.28], [4.44, 15.27, 7.31], [4.45, 10.51, 7.56], [2.21, 12.84, 7.53], [4.44, 10.66, 10.42], [2.22, 17.44, 10.57], [2.22, 12.88, 10.45], [4.44, 14.96, 10.64], [2.22, 12.61, 13.67], [0.0, 10.09, 13.8], [0.0, 14.75, 13.8], [2.22, 16.88, 13.92], [0.0, 14.73, 16.89], [2.22, 12.22, 17.01], [2.22, 16.87, 17.01], [0.0, 9.71, 17.13], [2.22, 16.86, 20.1], [0.0, 14.35, 20.22], [0.0, 9.7, 20.22], [2.22, 11.84, 20.34], [4.43, 9.53, 23.34], [2.21, 16.33, 23.46], [2.17, 11.63, 23.53], [4.42, 13.8, 23.55], [2.16, 11.7, 26.54], [4.3, 9.18, 26.63], [4.36, 13.88, 26.46], [2.16, 15.97, 26.66], [3.29, 18.47, 50.29], [1.63, 16.41, 49.43], [3.35, 14.35, 48.35], [1.13, 18.45, 46.51], [3.85, 16.39, 45.56], [1.13, 14.32, 44.55], [3.36, 18.45, 42.79], [1.63, 16.39, 41.81], [3.35, 14.32, 40.81], [1.14, 18.45, 39.05], [3.85, 16.39, 38.06], [1.13, 14.32, 37.06], [3.36, 18.45, 35.3], [1.63, 16.39, 34.32], [3.36, 14.33, 33.31], [1.18, 18.44, 31.61], [3.92, 16.46, 30.48], [1.16, 14.36, 29.57], [3.29, 12.27, 50.29], [1.63, 10.2, 49.43], [3.35, 8.15, 48.35], [1.13, 12.25, 46.51], [3.85, 10.19, 45.56], [1.13, 8.12, 44.55], [3.36, 12.25, 42.79], [1.63, 10.19, 41.81], [3.35, 8.12, 40.81], [1.14, 12.25, 39.05], [3.85, 10.19, 38.06], [1.13, 8.12, 37.06], [3.36, 12.25, 35.3], [1.63, 10.19, 34.32], [3.34, 8.13, 33.32], [1.04, 12.27, 31.54], [3.77, 10.24, 30.53], [1.01, 8.15, 29.61], [3.29, 6.07, 50.29], [1.63, 4.0, 49.43], [3.35, 1.95, 48.35], [1.13, 6.05, 46.51], [3.85, 3.99, 45.56], [1.13, 1.92, 44.55], [3.36, 6.05, 42.79], [1.63, 3.99, 41.81], [3.35, 1.92, 40.81], [1.14, 6.05, 39.05], [3.85, 3.99, 38.06], [1.13, 1.92, 37.06], [3.36, 6.05, 35.3], [1.63, 3.99, 34.32], [3.35, 1.93, 33.33], [1.15, 6.05, 31.53], [3.86, 4.03, 30.46], [1.12, 1.92, 29.65]], "largest_force_eV_per_A": 0.024}, "notes_on_the_results": {"warnings": ["Over the whole zone, and with spin–orbit coupling, HSE06 leaves TlSbTe₂ next to no gap, so it has no band edges to line up.", "The comparison with measurements had no search of the whole zone, and took every spin–orbit shift from r²SCAN, so it doesn't test how the edges of Te are found here."], "why_null": "Values of hse06_gap_eV, bare_ionisation_energy_eV, bare_electron_affinity_eV, valence_offset_eV, conduction_offset_eV and alignment that aren't known to be sound are left out."}, "run_times": ["structure search with the learned potential PET-MAD and D3 (110 atoms): 131 s on 16 vCPUs (AMD EPYC).", "r²SCAN+rVV10 potentials and edges of a bulk crystal in our DFT code, 2 runs (3 to 4 atoms): 4 to 5 s each on 16 vCPUs (AMD EPYC, Intel Xeon).", "HSE06 band edges of a bulk crystal in our DFT code, 2 runs (3 to 4 atoms): 7 to 8 s each on 16 vCPUs (AMD EPYC, Intel Xeon).", "r²SCAN+rVV10 relaxation of a slab in our DFT code, 3 runs (54 to 110 atoms): 56 to 386 s each on 16 vCPUs (AMD EPYC).", "r²SCAN+rVV10 single point of a slab in our DFT code, 3 runs (54 to 110 atoms): 37 to 186 s each on 16 vCPUs (AMD EPYC, Intel Xeon).", "HSE06 band edges of TlSbTe₂, at listed points and over the zone, in our DFT code (4 atoms): 15 s on 16 vCPUs (AMD EPYC).", "HSE06 band edges of TlSbTe₂ over the zone, without and with spin–orbit coupling, each started from r²SCAN, in our DFT code (4 atoms): 161 s on 16 vCPUs (Intel Xeon).", "HSE06 band edges of Te, at listed points and over the zone, in our DFT code (3 atoms): 18 s on 16 vCPUs (AMD EPYC).", "HSE06 band edges of Te over the zone, without and with spin–orbit coupling, each started from r²SCAN, in our DFT code (3 atoms): 130 s on 16 vCPUs (Intel Xeon)."]}